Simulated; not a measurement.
{"material": "Hf0.5Zr0.5O2 with Si on 12.5% of the cation sites, as a (001) film at +2% biaxial strain", "wanted": "its polar phase's reversal", "method": "Plane-wave PAW r²SCAN+rVV10 relaxations, in a cell of 96 sites, from starts that the learned potential PET-MAD proposed.", "no_result": "No stress-free polar phase was found for this composition, so there was no plane from which to strain a film.", "run_times": ["one phase's search with PET-MAD, and its r²SCAN+rVV10 relaxations, 5 runs (96 atoms): 491 to 723 s each on 4 vCPUs (AMD EPYC).", "one phase's search with PET-MAD, and its r²SCAN+rVV10 relaxations, 5 runs (96 atoms): 288 to 682 s each on 8 vCPUs (AMD EPYC)."]}